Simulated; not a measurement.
{"film": "amorphous In–Hf–Zn oxide (In:Hf:Zn = 3:1:2)", "defect": "an oxygen vacancy", "series": "Oxygen vacancies in amorphous In–Hf–Zn oxide (In:Hf:Zn = 3:1:2), from site to site", "method": "Plane-wave PAW DFT in our DFT code, at the one k-point (¼, ¼, ¼) and at the film's own fixed lattice. r²SCAN found the structures, with the middle of a smooth cutoff at 330 eV in the searches and then at 540 eV. HSE06, DD-PBE0 and HISS are single points at those structures, at 510 eV. DD-PBE0 has 1/ε∞ = 0.251 of exact exchange, by the film's calculated ε∞, and HISS is a double range-separated hybrid. An even number of electrons was relaxed without spin, and then tested for a lower magnetic state in r²SCAN, but in the hybrids only at saddles with a narrow gap. \"HSE06, relaxed\" is no single point, but has each structure converged again in HSE06. At each charge DFT relaxed starting structures about the site, and for a full shell that stayed there a learned potential proposed more. The lowest form at the site was taken, which needn't be the lowest in the cell. Where hops were searched, it then settled, step by step, into any lower minimum that it reaches with its electrons kept, either over less than 0.2 eV or, if that minimum is no hop away, by a way no higher than its lowest hop. Values are for the settled form unless they say otherwise. A vacancy lies at that O site of the perfect film which is left over when all O are matched to those by the least movement, so it can move while trapped electrons stay on some of the same metals. An ionised one often settles at another site, and its main level then includes that move. Annealing, which wasn't done, would let an ionised one find lower sites and the glass close up further about it, and so raise its levels. Where no other start held two electrons, some moved metals or an O by 1 to 3 Å to make room for them, and how fast such a form arises is unknown. A hop moves an O or H by over 1.5 Å to another site, or changes what an H is bonded to. It keeps any trapped electrons at every minimum and saddle on its way, and in r²SCAN has a barrier back of at least 0.15 eV. Its barrier is r²SCAN's highest saddle over the start, with no zero-point energy or correction for images. Where it has several, those within 0.1 eV of that one were tested too, and some lower ones, as where its prefactor is large. Its rate adds the waiting time over any of them that lengthens the wait by a quarter or more in some method. An untested one may still be the slowest. A rate is along that one way, and counts no time in any minimum but the start. A hop's end may fall further. A single hop may be undone, so these aren't the activation energies of diffusion. Climbing-image nudged elastic bands (NEBs) ran towards the likeliest neighbouring minima. A saddle was sought at each hump, and any that converged was relaxed down both sides, until saddles, or NEBs with no hump, joined the two ends, or a few rounds had run. The lowest hops found are given, with each sort of end in turn. Rates are from harmonic transition-state theory with quantum modes and no thermal expansion, times Skodje and Truhlar's tunnelling factor for a parabolic barrier. A prefactor is one saddle's rate divided by exp(−barrier/kT), so it includes the zero-point energy, which the barrier leaves out. Every method's rate has r²SCAN's prefactor, in which any other mode within 15 cm⁻¹ of zero counts as 15. The modes are the whole cell's, at the lower cutoff. Structures and charges are r²SCAN's. A metal counts as bonded to O and to H within 2.65 and 2.45 Å for In, 2.75 and 2.45 Å for Hf and 2.5 and 2.25 Å for Zn. A bond to O is broken or made if it passes that by 0.15 Å on both sides. Coordinates are in Å from the O, the vacant site, the H or the middle of two H.", "film's_making": "The film is modelled by 6 cubic and periodic cells of 145 atoms, with no surface and no hydrogen of their own. They're fully oxidised (In at +3, Hf at +4, Zn at +2), so no cation dopes them, and they have no carriers. A learned potential cooled each from a melt, at 30 K/ps from 1,900 to 700 K, at no pressure. Its cations began mixed at random, and cells so small can't show whether they would separate. 1 more of this film's cells was dropped for beginning to crystallise. r²SCAN relaxed the cells to zero pressure, though a cube keeps a shear stress, mostly of 1 to 2 GPa, and aged them: it put a vacancy (neutral, and +2) or a proton at each O, or a hydride beside each metal atom, relaxed, undid that and relaxed again, and kept forms that were over 0.04 eV lower with no O–O or metal–metal bond. A wider search can still find lower ones. A sputtered or ALD film isn't made so, and its structure may differ.", "known_errors": "A random sample of defects was repeated, across some tens of amorphous oxides of In or Sn with various other cations. At the same structures, 55 r²SCAN barriers differed in VASP by 0.04 eV (root mean square; 5% of their mean). Against the RPA at the same structures, 227 barriers differed by 14% of their mean in r²SCAN, 8% in HSE06, 7% in DD-PBE0 and 18% in HISS (root mean squares). On average r²SCAN's were 7% lower, and HISS's 7% higher. The following tests are of the same methods in amorphous In–Ga–Zn oxides, and not in this film. At 34 sites r²SCAN's search was repeated with twice the effort and another seed. Of their 50 lowest barriers, 37 stayed within 0.05 eV. The rest moved by a median of 24%, and three several-fold, mostly as the defect began in another form. At the full cutoff and with opposite finite differences, 12 hops' r²SCAN prefactors moved by 0.08 of a decade (root mean square; 20%), but the harmonic approximation itself wasn't tested. Converged again in cells eight times as large, in r²SCAN at the lower cutoff, 61 barriers moved by 0.10 eV (root mean square; 12% of their mean), and most where the defect rearranges the film widely. Nine more had saddles whose filled level lay over r²SCAN's conduction edge or within 0.3 eV of it, and at least four of those ionised. Even with their electrons kept at the defect, the nine fell by 25% on average (17% in HSE06 at those structures), and two by over 75%. ", "lab_check": "Nothing that this method gives for defects in this film has been checked against measurements. Against six measured amorphous oxides with Sn or Mg, HSE06's gaps were on average 31% too narrow, and HISS's and DD-PBE0's 12 and 15% off (root mean squares). What follows is of the same method in oxides of In, Ga and Zn alone. We found no measured barrier or rate that is known to be this defect's, so these values are unchecked. Models of films' anneals and transistors' drift that were built on like calculations have missed their tests against measurements.", "cell": {"atoms": "In30 Hf10 Zn20 O85", "side_Å": 12.2, "film's_density_g/cm³": 7.16}, "site": "cell 1, site 123 (Hf2Zn), an O that was chosen at random, apart from its cell's others", "charges": [{"charge": "+2", "start": {"vacant_O_site_in_the_perfect_film": {"its_metals_(and_how_many_O_each_has)": "Zn at 1.90 Å (4 O), Hf at 2.06 Å (6 O), Hf at 2.07 Å (7 O)", "Bader_charge_e": -1.33, "electron's_potential_energy_over_the_mean_at_O_eV": 0.18}}, "search": "12 relaxations at neighbouring places, 40 NEBs and 42 saddles", "hops": [{"hop": "the vacancy moves", "saddles_on_the_way": 1, "film's_change": {"furthest_move": "O by 1.78 Å", "move_over_0.5_Å": "3 O and 1 Zn", "bonds_broken": "3 In–O, 1 Hf–O and 3 Zn–O", "bonds_made": "1 Hf–O and 1 Zn–O"}, "saddle": {"its_unstable_mode_moves_most": "O", "moving_O's_metals": "Hf at 1.93 Å (5 O), Hf at 1.96 Å (6 O)", "atoms_within_3.5_Å_of_the_moving_O_xyz": "O 0.00 0.00 0.00; Hf -0.08 -1.72 0.86; Hf -0.39 1.83 -0.60; O 1.50 2.03 0.56; O 2.02 -1.69 0.50; O -2.05 -1.27 1.35; O -2.15 1.66 0.50; Zn 1.82 -1.88 -1.50; O 2.57 -0.07 -1.66; In 3.07 0.38 0.42; In 0.83 1.42 2.76; O -1.93 1.62 -2.05; O -0.29 -3.27 -0.32; O 0.57 2.27 -2.45", "imaginary_wavenumber_cm⁻¹": 69}, "end": {"metals_about_the_emptied_site": "InHf3"}, "end_over_the_start_eV": {"r²SCAN": 0.21, "HSE06": 0.22, "DD-PBE0": 0.22, "HISS": 0.15, "HSE06, relaxed": 0.22}, "barrier_eV": {"r²SCAN": 0.54, "HSE06": 0.52, "DD-PBE0": 0.52, "HISS": 0.5, "HSE06, relaxed": 0.52}, "barrier's_range_across_methods": {"eV": 0.04, "percent_of_their_mean": 7}, "zero-point_change_eV": 0.02, "rates": {"100 °C": {"prefactor_THz": 1.0, "log10_of_the_rate_per_second": {"r²SCAN": 4.8, "HSE06": 5.0, "DD-PBE0": 4.9, "HISS": 5.3, "HSE06, relaxed": 5.0}, "range_in_decades": 0.5}, "250 °C": {"prefactor_THz": 1.2, "log10_of_the_rate_per_second": {"r²SCAN": 6.9, "HSE06": 7.1, "DD-PBE0": 7.0, "HISS": 7.3, "HSE06, relaxed": 7.1}, "range_in_decades": 0.4}, "400 °C": {"prefactor_THz": 1.3, "log10_of_the_rate_per_second": {"r²SCAN": 8.1, "HSE06": 8.2, "DD-PBE0": 8.2, "HISS": 8.4, "HSE06, relaxed": 8.2}, "range_in_decades": 0.3}}}, {"hop": "the vacancy moves", "saddles_on_the_way": 1, "film's_change": {"furthest_move": "O by 2.78 Å", "move_over_0.5_Å": "11 O, 1 Zn and 1 Hf", "bonds_broken": "5 In–O, 2 Hf–O and 5 Zn–O", "bonds_made": "5 In–O, 4 Hf–O and 4 Zn–O"}, "saddle": {"its_unstable_mode_moves_most": "O", "moving_O's_metals": "Zn at 1.95 Å (5 O), Hf at 2.11 Å (7 O), In at 2.34 Å (7 O)", "atoms_within_3.5_Å_of_the_moving_O_xyz": "O 0.00 0.00 0.00; Zn 0.59 -1.85 -0.17; Hf -1.18 1.59 0.72; In 1.29 1.11 -1.61; O -0.42 2.29 -1.16; O 1.04 -1.57 2.00; O 0.60 1.96 1.87; In 2.12 0.34 1.90; O -1.36 0.25 2.60; O 3.03 0.34 -0.05; Hf -0.96 -1.75 2.36; O 0.65 -0.37 -3.09; O -0.33 -2.71 -1.63; O -2.86 1.28 -0.76", "imaginary_wavenumber_cm⁻¹": 76}, "end": {"metals_about_the_emptied_site": "In2HfZn"}, "end_over_the_start_eV": {"r²SCAN": -1.24, "HSE06": -1.39, "DD-PBE0": -1.39, "HISS": -1.59, "HSE06, relaxed": -1.39}, "barrier_eV": {"r²SCAN": 0.73, "HSE06": 0.8, "DD-PBE0": 0.8, "HISS": 0.93, "HSE06, relaxed": 0.79}, "barrier's_range_across_methods": {"eV": 0.2, "percent_of_their_mean": 25}, "zero-point_change_eV": -0.07, "rates": {"100 °C": {"prefactor_THz": 730.0, "log10_of_the_rate_per_second": {"r²SCAN": 5.1, "HSE06": 4.0, "DD-PBE0": 4.1, "HISS": 2.3, "HSE06, relaxed": 4.1}, "range_in_decades": 2.7}, "250 °C": {"prefactor_THz": 600.0, "log10_of_the_rate_per_second": {"r²SCAN": 7.8, "HSE06": 7.1, "DD-PBE0": 7.1, "HISS": 5.8, "HSE06, relaxed": 7.1}, "range_in_decades": 2.0}, "400 °C": {"prefactor_THz": 560.0, "log10_of_the_rate_per_second": {"r²SCAN": 9.3, "HSE06": 8.7, "DD-PBE0": 8.8, "HISS": 7.8, "HSE06, relaxed": 8.8}, "range_in_decades": 1.5}}}, {"hop": "the vacancy moves", "saddles_on_the_way": 2, "film's_change": {"furthest_move": "O by 2.43 Å", "move_over_0.5_Å": "5 O and 1 Zn", "bonds_broken": "1 In–O, 1 Hf–O and 1 Zn–O", "bonds_made": "1 In–O, 1 Hf–O and 2 Zn–O"}, "saddle": {"its_unstable_mode_moves_most": "O", "moving_O's_metals": "Zn at 1.94 Å (4 O), Hf at 1.96 Å (5 O), In at 2.40 Å (6 O), Hf at 2.74 Å (7 O)", "atoms_within_3.5_Å_of_the_moving_O_xyz": "O 0.00 0.00 0.00; Zn 0.71 -1.03 -1.48; Hf -1.27 -1.03 1.08; In 2.09 1.05 0.53; O -1.62 1.08 1.56; O 1.85 0.59 -1.58; Hf -1.28 2.41 -0.27; O 0.58 2.65 0.68; O -1.33 -2.61 -0.14; O 1.56 0.75 2.66; O -0.38 -1.69 2.69; O 2.53 -1.95 -0.97; O -0.25 -1.98 -2.79", "imaginary_wavenumber_cm⁻¹": 108}, "end": {"metals_about_the_emptied_site": "InHf2"}, "end_over_the_start_eV": {"r²SCAN": 0.34, "HSE06": 0.34, "DD-PBE0": 0.34, "HISS": 0.34}, "barrier_eV": {"r²SCAN": 0.84, "HSE06": 0.8, "DD-PBE0": 0.81, "HISS": 0.78, "HSE06, relaxed": 0.8}, "barrier's_range_across_methods": {"eV": 0.05, "percent_of_their_mean": 7}, "zero-point_change_eV": 0.05, "rates": {"100 °C": {"prefactor_THz": 0.39, "log10_of_the_rate_per_second": {"r²SCAN": 0.3, "HSE06": 0.8, "DD-PBE0": 0.7, "HISS": 1.0, "HSE06, relaxed": 0.7}, "range_in_decades": 0.7}, "250 °C": {"prefactor_THz": 0.51, "log10_of_the_rate_per_second": {"r²SCAN": 3.6, "HSE06": 4.0, "DD-PBE0": 3.9, "HISS": 4.2, "HSE06, relaxed": 4.0}, "range_in_decades": 0.5}, "400 °C": {"prefactor_THz": 0.57, "log10_of_the_rate_per_second": {"r²SCAN": 5.5, "HSE06": 5.8, "DD-PBE0": 5.7, "HISS": 5.9, "HSE06, relaxed": 5.7}, "range_in_decades": 0.4}}, "notes": ["At the end, relaxing in HSE06 led to another structure, with a move of 1.0 Å, so that has no value."]}], "notes": ["The search also has a saddle that r²SCAN converged from a structure to which HSE06 had carried a higher one."]}, {"charge": "0", "start": {"vacant_O_site_in_the_perfect_film": {"its_metals_(and_how_many_O_each_has)": "Zn at 1.90 Å (4 O), Hf at 2.06 Å (6 O), Hf at 2.07 Å (7 O)", "Bader_charge_e": -1.33, "electron's_potential_energy_over_the_mean_at_O_eV": 0.18}, "trapped_electrons": {"of_the_highest_filled_level": "Zn with 2 O has 35% (and gains 0.95 e), Hf with 6 O has 8% (and gains 0.12 e), Hf with 5 O has 8% (and gains 0.14 e)", "closest_of_those_metals": "Zn–Hf at 2.82 Å, against 3.15 in the perfect film"}}, "search": "13 relaxations at neighbouring places, 14 NEBs and 18 saddles", "ionising": "It can give electrons to the conduction band. In r²SCAN the lowest such way found has its top 0.19 eV over the start. That is only an upper bound, and has no rate, since the band lies well over its true edge at this k-point. That way is lower than any hop that was found at this charge, so in r²SCAN it would probably ionise first.", "hops": [{"hop": "the vacancy moves", "saddles_on_the_way": 1, "film's_change": {"furthest_move": "O by 2.98 Å", "move_over_0.5_Å": "1 O, 1 Zn and 1 In", "bonds_broken": "5 In–O", "bonds_made": "1 Hf–O and 2 Zn–O"}, "saddle": {"its_unstable_mode_moves_most": "O", "moving_O's_metals": "Zn at 1.91 Å (4 O), Hf at 2.07 Å (6 O), In at 2.34 Å (6 O), In at 2.52 Å (5 O)", "atoms_within_3.5_Å_of_the_moving_O_xyz": "O 0.00 0.00 0.00; Zn 0.89 -1.65 -0.37; Hf -0.50 0.97 1.76; In -1.29 1.12 -1.60; O -2.11 1.18 0.30; In 2.24 1.01 -0.56; O 2.51 -0.89 0.49; O 1.48 -1.32 -2.32; O 1.48 1.00 2.52; O -0.49 -0.50 3.37", "imaginary_wavenumber_cm⁻¹": 52}, "end": {"trapped_electrons": {"of_the_highest_filled_level": "In with 3 O has 24% (and gains 0.83 e), In with 5 O has 12% (and gains 0.35 e)", "closest_of_those_metals": "In–In at 2.87 Å, against 3.59 in the perfect film"}, "metals_about_the_emptied_site": "In3Hf"}, "end_over_the_start_eV": {"r²SCAN": -0.71, "HSE06": -0.86, "DD-PBE0": -0.86, "HISS": -0.93, "HSE06, relaxed": -0.86}, "barrier_eV": {"r²SCAN": 0.99, "HSE06": 0.99, "DD-PBE0": 1.01, "HISS": 1.2}, "barrier's_range_across_methods": {"eV": 0.21, "percent_of_their_mean": 20}, "zero-point_change_eV": -0.03, "rates": {"100 °C": {"prefactor_THz": 150.0, "log10_of_the_rate_per_second": {"HSE06": 0.8, "DD-PBE0": 0.5, "HISS": -2.0}, "range_in_decades": 2.8}, "250 °C": {"prefactor_THz": 150.0, "log10_of_the_rate_per_second": {"HSE06": 4.6, "DD-PBE0": 4.4, "HISS": 2.6}, "range_in_decades": 2.0}, "400 °C": {"prefactor_THz": 150.0, "log10_of_the_rate_per_second": {"HSE06": 6.7, "DD-PBE0": 6.6, "HISS": 5.2}, "range_in_decades": 1.5}}, "notes": ["At the saddle, a run in relaxed HSE06 failed."]}], "notes": ["The search went on past any minimum in which its electrons stayed on the same two metals, or in the same lone pair of a Sn, Sb or Ge, and counted that as its own site.", "At the start, in r²SCAN, the highest filled level lies over the conduction edge or within 0.3 eV of it, so in a larger cell the band may take its electrons."]}], "note_on_the_runs": "A run of rough relaxations has up to four, with the time of all and the steps of the longest.", "run_times": ["rough r²SCAN relaxations of a search, in our DFT code, 7 runs (144 atoms): 88 to 1,348 s each on 4 vCPUs (AMD EPYC, Intel Xeon).", "rough r²SCAN bands, with their saddles and descents, in our DFT code, 54 runs (144 atoms): 147 to 4,453 s each on 4 vCPUs (AMD EPYC, AMD EPYC 9755, Intel Xeon).", "r²SCAN saddle search and single point, in our DFT code, 6 runs (144 atoms): 238 to 672 s each on 8 vCPUs (AMD EPYC, AMD EPYC 9755).", "HSE06 saddle search and single point, in our DFT code, 4 runs (144 atoms): 27 to 67 s each on one H100.", "a rough r²SCAN saddle and its descents, in our DFT code (144 atoms): 365 s on 4 vCPUs (AMD EPYC).", "single points in HSE06, DD-PBE0, HISS, with the search for lower states, in our DFT code, 8 runs (144 atoms): 41 to 120 s each on one H100.", "r²SCAN relaxation and single point, in our DFT code, 4 runs (144 atoms): 226 to 308 s each on 8 vCPUs (AMD EPYC).", "HSE06 relaxation and single point, in our DFT code, 4 runs (144 atoms): 21 to 25 s each on one H100.", "the whole cell's rough r²SCAN force constants, by finite differences, in our DFT code, 6 runs (144 atoms): 129 to 190 s each on one H100."]}